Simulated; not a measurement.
{"formula": "Cs2CoVSe4", "space_group": "Fddd", "property": "effective masses", "method": {"name": "r²SCAN+rVV10 without spin–orbit coupling or phonons, as the bare bands' conductivity masses, averaged over each edge's carriers at 300 K", "program": "The DFT code and BoltzTraP2 26.3.1"}, "notes": ["A carrier's mass is the harmonic mean over directions.", "The distance to the next band is the least at one k-point, among the states within 0.1 eV of the edge.", "The masses are averaged over magnetic domains.", "The moments are held in their order, which a real crystal may have lost at 300 K. Another order, even of nearly the same energy, can halve or double a heavy mass.", "Values are capped at 50 mₑ. A heavier mass is only rough, and the interpolation's noise can make it far too light.", "The remaining notes are on the crystal's structure and ground state.", "r²SCAN's large moments can open a gap in a chalcogenide or pnictide of Fe, Co or Ni that is really a metal, as FeSe is, though a real gap may also be over twice as wide.", "r²SCAN+rVV10 can choose the wrong magnetic order, or give one to a crystal that really has none."], "caution": "Some of these results are doubtful; see the notes after them.", "structure": {"origin_choice": 2, "cell": {"a": 5.646, "b": 14.284, "c": 25.046}, "sites": [["Cs", "16g", 0.125, 0.125, 0.447], ["Co", "8a", 0.125, 0.125, 0.125], ["V", "8b", 0.125, 0.125, 0.625], ["Se", "32h", 0.1174, 0.2825, 0.9276]], "relaxed_in": "r²SCAN+rVV10", "starting_structure": "a guess, made by putting other elements into another crystal's structure, and relaxing or resizing it with learned potentials"}, "values": {"electron_mass_mₑ": 7.7, "electron_masses_by_direction_mₑ": {"along a": 3.4, "along c": 12, "along b": "over 50"}, "electron_density_of_states_mass_mₑ": 5.1, "effective_density_of_conduction_states_at_300_K_per_cm3": 2.9e+20, "distance_to_the_next_conduction_band_of_its_spin_eV": 0.0, "hole_mass_mₑ": 3.3, "hole_masses_by_direction_mₑ": {"along a": 1.2, "along c": 10, "along b": "over 50"}, "hole_density_of_states_mass_mₑ": 4.4, "effective_density_of_valence_states_at_300_K_per_cm3": 2.3e+20, "distance_to_the_next_valence_band_of_its_spin_eV": 0.0}, "ground_state": {"method": "r²SCAN+rVV10", "program": "dft", "energy_above_hull_meV_per_atom": 0, "magnetic_order": "antiferromagnetic", "kind_of_order_is_decided_in_this_method": false}, "notes_on_the_results": {"notes": ["Electrons: 3.42 mₑ along a, 12.2 along c and 70 along b, with a harmonic mean of 7.72. Their density-of-states mass, with all bands and valleys, is 5.09 mₑ. At the edge's own wavevector, the next band of its spin lies 0.07 eV higher. Among the states within 0.1 eV of the edge, that vertical distance falls to zero.", "Holes: 1.23 mₑ along a, 10.5 along c and 6600 along b, with a harmonic mean of 3.31. Their density-of-states mass, with all bands and valleys, is 4.35 mₑ. At the edge's own wavevector, the next band of its spin lies 0.07 eV lower. Among the states within 0.1 eV of the edge, that vertical distance falls to zero.", "HSE06 puts a band edge in another valley, so the masses may differ from these.", "The gap of these bands, 0.63 eV, is well under HSE06's, 1.05, but HSE06 can overstate the gaps of such compounds, so either may be the nearer.", "The magnetic cell is twice as large as the crystal's primitive cell. That folds the bands, so the next band can be the same one, brought from another wavevector.", "The remaining notes are on the crystal's structure and ground state.", "The magnetic order is undecided, since the lowest states are too close to rank with confidence.", "In its magnetic order, a distortion strains the crystal by up to 1.3% and shifts atoms by up to 0.08 Å, which is averaged out in the structure that is given."], "on_the_method": {"known_error": "We have no test on magnets or on bands as narrow as its electrons' and holes', whose masses depend strongly on the functional, and whose real carriers often hop as small polarons."}}, "run_times": {"this_property": ["r²SCAN+rVV10 single point with band energies, 8 runs (32 atoms, 60 k-points, spin-polarised): from 41 s (bands at 1 k-point) to 9.1 min (bands at 160 k-points) on 16 vCPUs, summing to 36 min.", "BoltzTraP2, band interpolation and Boltzmann transport (32 atoms, 24 bands, 275 irreducible k-points): 5 s on 4 vCPUs (AMD EPYC).", "Together these used 9.6 vCPU-hours."]}}